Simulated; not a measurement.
{"property": "nucleation of a metal on a surface: a small cluster, flat against heaped", "metal": "Cu", "atoms": 6, "substrate": "bare GaAs(110)", "series": ["Cu clusters on bare GaAs(110), by the number of atoms", "Clusters of 6 atoms on bare GaAs(110), by the metal", "Clusters of 6 Cu atoms, by the substrate"], "slab": "The slab was cut from the bulk crystal, with 5 atomic layers and a bare, relaxed back. The lowest 2 are held. Its cell has 60 atoms.", "method": "Plane-wave PAW DFT, with a dipole correction, a 2×2 k-mesh shifted off Γ and 0.03 eV of Gaussian smearing, from which the energies are extrapolated to none. r²SCAN+rVV10 (cutoff 450 eV) chose the structures. PBEsol (420 eV) and rev-vdW-DF2 (420 eV) relaxed those again wherever they give a value, with no wider search. All are on r²SCAN+rVV10's lattice. HSE06+D3(BJ) (420 eV) gives single points on r²SCAN+rVV10's structures. In the DFT code each final energy had a search for lower electronic states with collinear spins, which doesn't try every magnetic order. There is no spin–orbit, zero-point or thermal term, and no vibrations were calculated. The free atom is in each method's lowest state, which needn't be the real atom's.", "search": "The learned potentials PET-MAD-S v1.6.0 and PET-OMat-S v1.0.0 (with D3) and a third one relaxed 490 random, grown and altered starts, and any that split or came within 4.3 Å of its periodic image was dropped. r²SCAN+rVV10 at 450 eV on a 1×1 k-mesh shifted off Γ began to relax 26 of their low structures, and went on with 9, of which 5 had the full settings. A potential also chose some of the relaxations' steps, but every structure here ends on DFT's own forces (at most 0.06 eV/Å, or 0.08 in the other relaxed methods).", "definitions": "A cluster is heaped if an atom sits on top of others, or stands over 1.2 Å above one and clearly further from the slab, so an upright one counts. Any other is called flat, and can be tilted, puckered or even three-dimensional. Either may be a saddle. One under which a bond of the slab has parted counts apart, as reacted. Reactions, alloying and defects weren't searched for. But for their difference, the energies are of the lower of flat and heaped, and a positive binding is a gain.", "known_errors": "This method missed our own marks against measurements. In r²SCAN+rVV10, dimers' binding on metals had a median error of 47% (0.09 eV; always guessing the measured median gives 34%), too strong in 6 of 14, with the right sign in 10 of 11 changes over 0.1 eV. Lone atoms' binding, nearly all on metals, had a median error of 26% (0.53 eV; always guessing the measured median gives 15%), too strong in 21 of 26, with the right sign in 48 of 62 changes over 0.1 eV. Whether the flat cluster of six is the lower gave the observed wetting in 50 of 59 pairs, and wrongly said 'wets' in 9 and 'does not wet' in 0, while guessing that metals alone are wetted gets 50. No nitride, silica or passivated face was among these. A search of twice the effort from another seed, on 25 random pairs of this sort, ended over 0.1 eV lower for 8 of 129 structures and as much higher for 1 (by at most 1.2 eV, or 11% of that one's binding against free atoms). It found 6 forms that the first hadn't, and missed 3. With a denser mesh (and a metal one layer thicker) or a wider sheet, the binding per atom of 12 clusters of four against free atoms moved by at most 0.09 eV (2%). Heaped less flat moved by at most 0.11 eV (10% of its mean size), but for one case whose new search missed the lowest heap, by 2.0 eV.", "doubts": ["Some of these results are doubtful; see the notes after them."], "note": "Its flat form's atoms differ in height by 0.9 Å, so that form isn't a level layer. Its heaped form reaches 2.2 Å deeper than the flat one, into the surface or a hollow of it, and so isn't a mound on top.", "energies_eV": {"heaped less flat, for the whole cluster (positive if flat is lower)": {"r²SCAN+rVV10": -0.25, "PBEsol": -0.6, "rev-vdW-DF2": -0.32, "HSE06+D3(BJ)": -0.74}, "binding per atom, against lone adatoms": {"r²SCAN+rVV10": 0.7, "rev-vdW-DF2": 0.69, "HSE06+D3(BJ)": 0.71}, "binding of the last atom, against a lone adatom": {"r²SCAN+rVV10": 0.65, "rev-vdW-DF2": 0.71}, "energy per atom over the bulk metal": {"r²SCAN+rVV10": 0.96, "PBEsol": 0.84, "rev-vdW-DF2": 0.82}, "binding per atom, against free atoms": {"r²SCAN+rVV10": 3.17, "PBEsol": 3.23, "rev-vdW-DF2": 2.78, "HSE06+D3(BJ)": 2.83}, "binding against two clusters, of 4 and 2 atoms": {"r²SCAN+rVV10": 0.35, "PBEsol": 0.43, "rev-vdW-DF2": 0.31, "HSE06+D3(BJ)": 0.16}, "binding against two clusters, of 3 and 3 atoms": {"r²SCAN+rVV10": 1.21, "PBEsol": 1.12, "rev-vdW-DF2": 1.0}}, "agreement_on_the_sign": {"heaped less flat, for the whole cluster (positive if flat is lower)": "all 4 methods agree", "binding per atom, against lone adatoms": "all 3 methods agree"}, "reacted_over_the_lowest_intact_in_r²SCAN+rVV10_eV": -0.2, "structures_in_r²SCAN+rVV10": {"surface_cell_ang": [[11.98, 0.0], [0.0, 11.3]], "flat": {"shape": "planar", "raised_atoms": 0, "distances_between_neighbours_ang": [2.26, 2.26, 2.38, 2.39, 2.41, 2.41, 2.46, 2.58], "each_atom's_nearest_in_the_slab_ang": ["As 2.31, Ga 2.35, Ga 2.55", "Ga 2.44", "Ga 2.40, As 2.41, Ga 2.52", "As 2.25", "Ga 2.43, As 2.62", "As 2.28"], "heights_over_the_clean_slab's_highest_atom_but_H_ang": [1.13, 1.51, 0.97, 1.25, 0.63, 1.09], "largest_move_of_a_slab_atom_but_H_ang": 0.47, "bader_charge_e": 0.11, "atoms'_Hirshfeld_moments_muB": [0.0, 0.0, 0.0, 0.0, 0.0, 0.0], "moment_of_the_cell_muB": 0.0, "highest_filled_and_lowest_empty_level_on_the_mesh_from_the_vacuum_eV": [-4.95, -4.01], "binding_within_the_cluster_lifted_off_and_frozen_eV": 10.29, "binding_of_that_frozen_cluster_to_the_slab_eV": 8.49, "distance_to_its_periodic_image_ang": 5.6, "atoms_from_its_middle_ang": ["Cu 2.70 1.39 0.03", "Cu 0.72 0.12 0.41", "Cu -1.50 1.05 -0.12", "Cu -1.29 -1.18 0.16", "Cu -3.51 -0.53 -0.47", "Cu 2.88 -0.85 -0.01"], "nearest_slab_atoms_ang": ["As -1.21 -2.92 -1.27", "As 2.79 -2.81 -1.18", "As 2.54 3.42 -1.05", "Ga 4.57 1.71 -1.35", "Ga -3.44 1.73 -1.35", "As -1.45 3.29 -1.03", "Ga 0.58 1.85 -1.31", "As -5.09 -2.52 -1.11", "As -3.29 0.11 -3.28", "Ga 2.68 -1.33 -3.25"]}, "heaped": {"shape": "planar", "raised_atoms": 1, "distances_between_neighbours_ang": [2.44, 2.47, 2.5, 2.56, 2.6, 2.72], "each_atom's_nearest_in_the_slab_ang": ["As 2.39, As 2.44, As 2.57, Ga 2.61, Ga 2.66", "As 2.42, As 2.44, Ga 2.54, Ga 2.56, As 2.58, Ga 2.66", "Ga 2.39, As 2.56", "As 2.49, Ga 2.57, Ga 2.64", "Ga 2.36, As 2.44", "Ga 2.35, As 2.40"], "heights_over_the_clean_slab's_highest_atom_but_H_ang": [-1.54, -0.98, 0.61, 0.71, 0.75, 0.8], "largest_move_of_a_slab_atom_but_H_ang": 1.08, "bader_charge_e": 0.62, "atoms'_Hirshfeld_moments_muB": [0.0, 0.0, 0.0, 0.0, 0.0, 0.0], "moment_of_the_cell_muB": 0.0, "highest_filled_and_lowest_empty_level_on_the_mesh_from_the_vacuum_eV": [-4.94, -3.85], "binding_within_the_cluster_lifted_off_and_frozen_eV": 8.18, "binding_of_that_frozen_cluster_to_the_slab_eV": 10.85, "distance_to_its_periodic_image_ang": 4.8, "atoms_from_its_middle_ang": ["Cu 1.40 1.39 -1.60", "Cu -2.33 0.87 -1.04", "Cu -0.94 -0.65 0.55", "Cu 1.48 -0.15 0.65", "Cu 3.81 -0.85 0.69", "Cu -3.43 -0.60 0.75"], "nearest_slab_atoms_ang": ["Ga -4.52 1.39 0.15", "Ga 3.52 1.39 0.01", "Ga -0.34 1.65 0.33", "As 1.64 3.11 0.04", "As -2.45 -2.62 -0.11", "As -2.47 3.00 0.08", "As -0.47 0.02 -2.37", "As 5.41 -2.54 -0.06", "As 1.55 -2.53 -0.07", "As 3.51 0.09 -2.30", "As -4.48 0.13 -2.25", "Ga -2.56 -1.43 -2.38", "Ga 1.53 4.21 -2.16", "Ga 1.56 -1.42 -2.35", "As 1.52 2.87 -4.27", "Ga -0.51 1.47 -4.32", "Ga 3.50 -3.85 -0.76"]}, "reacted": {"shape": "planar", "distances_between_neighbours_ang": [2.38, 2.42, 2.43, 2.43, 2.45, 2.46, 2.5], "each_atom's_nearest_in_the_slab_ang": ["As 2.39, Ga 2.43", "Ga 2.42, Ga 2.42, As 2.43", "As 2.39, Ga 2.39", "Ga 2.36, As 2.40", "Ga 2.42, As 2.49", "As 2.29, Ga 2.33, As 2.39"], "heights_over_the_clean_slab's_highest_atom_but_H_ang": [0.8, 0.81, 0.77, 0.83, 0.57, 0.46], "slab_bonds_parted": {"As–Ga": 1}, "largest_move_of_a_slab_atom_but_H_ang": 1.14, "bader_charge_e": 0.61, "atoms'_Hirshfeld_moments_muB": [0.0, 0.0, 0.0, 0.0, 0.0, 0.0], "moment_of_the_cell_muB": 0.0, "highest_filled_and_lowest_empty_level_on_the_mesh_from_the_vacuum_eV": [-4.94, -3.78], "distance_to_its_periodic_image_ang": 5.0, "atoms_from_its_middle_ang": ["Cu -2.21 2.84 0.10", "Cu 0.88 -0.92 0.10", "Cu 0.14 3.22 0.06", "Cu -0.24 -3.11 0.12", "Cu 2.17 -2.97 -0.13", "Cu -0.74 0.95 -0.25"], "nearest_slab_atoms_ang": ["As 1.50 1.35 -0.53", "Ga -1.37 -1.24 -0.76", "As -3.07 0.79 -0.77", "Ga -1.31 4.88 -0.86", "As 0.90 -5.02 -0.78", "Ga 3.14 -0.85 -0.75", "As 2.90 -2.10 -2.93", "Ga 0.93 -3.60 -2.92", "Ga 0.91 2.09 -2.83", "Ga -3.01 2.10 -2.92", "As 4.86 -4.69 -0.69", "As -1.06 3.57 -2.97", "As -3.03 -4.69 -0.69", "As -1.09 -2.18 -2.99"]}}, "states_in_HSE06+D3(BJ)": {"flat": {"moment_of_the_cell_muB": 0.0, "highest_filled_and_lowest_empty_level_on_the_mesh_from_the_vacuum_eV": [-4.94, -3.71]}, "heaped": {"moment_of_the_cell_muB": 0.0, "highest_filled_and_lowest_empty_level_on_the_mesh_from_the_vacuum_eV": [-5.01, -3.59]}, "clean slab": {"band_edges_from_the_vacuum_on_a_2x2_mesh_through_Gamma_eV": [-5.33, -4.0]}, "D3's_part_of_heaped_less_flat_which_can_jump_with_coordination_eV": -0.38}, "lone_adatom": {"binding_against_the_free_atom_eV": {"r²SCAN+rVV10": 2.47, "rev-vdW-DF2": 2.09, "HSE06+D3(BJ)": 2.12}, "in_r²SCAN+rVV10": {"each_atom's_nearest_in_the_slab_ang": ["As 2.37, Ga 2.39, As 2.56, Ga 2.67"], "heights_over_the_clean_slab's_highest_atom_but_H_ang": [0.04], "largest_move_of_a_slab_atom_but_H_ang": 0.44, "bader_charge_e": 0.14, "atoms'_Hirshfeld_moments_muB": [0.2], "moment_of_the_cell_muB": 1.0, "highest_filled_and_lowest_empty_level_on_the_mesh_from_the_vacuum_eV": [-4.8, -4.18]}}, "free_atom's_unpaired_electrons": {"r²SCAN+rVV10": 1.0, "PBEsol": 1.0, "rev-vdW-DF2": 1.0, "HSE06+D3(BJ)": 1.0}, "bulk_metal_cohesive_energy_eV": {"r²SCAN+rVV10": 4.14, "PBEsol": 4.08, "rev-vdW-DF2": 3.6}, "clean_slab_in_r²SCAN+rVV10": {"band_edges_from_the_vacuum_on_a_2x2_mesh_through_Gamma_eV": [-5.17, -4.16]}, "other_runs": "Those of the lone adatom, the clean slab and the other references are in this pair's record of two atoms, and each smaller cluster's in its own.", "notes_on_the_results": {"doubts": ["Under the flat cluster of 5, a slab atom over 4.5 Å away moved by 0.7 Å, so its energy may include a change of the surface itself.", "An atom of the flat cluster of 5 lies 1.9 Å below the slab's highest atom but H, and so in the surface or a hollow of it.", "Under the heaped cluster of 5, a slab atom over 4.5 Å away moved by 0.7 Å, so its energy may include a change of the surface itself.", "An atom of the heaped cluster of 5 lies 1.6 Å below the slab's highest atom but H, and so in the surface or a hollow of it.", "An atom of the heaped cluster lies 1.5 Å below the slab's highest atom but H, and so in the surface or a hollow of it.", "The lowest clusters of 2 and 3 lie at another depth than this size's, by over 1.5 Å. So a binding that counts from such a one includes a change of place, and can be large and of either sign.", "The lone adatom is only metastable. A separate search found one that stretches or opens a bond of the surface, and is more strongly bound by 0.10 eV in rev-vdW-DF2 (5% of its binding).", "With 6 Cu a learned potential gave a lower structure that came too near its periodic image, such as an endless chain, so a larger cell may hold a lower and longer shape.", "With 4 and 6 Cu a reacted structure lies lower in r²SCAN+rVV10, so the intact ones that the energies use are only metastable."]}, "run_times": ["relaxations with a learned potential, and not DFT, 5 runs (66 atoms): 1 to 22 s each on one shared H100.", "search for a cluster's structures on the learned potential PET-MAD-S v1.6.0 (66 atoms): 536 s on 8 vCPUs (AMD EPYC).", "search for a cluster's structures on the learned potential PET-OMat-S v1.0.0 (66 atoms): 260 s on 8 vCPUs (Intel Xeon).", "r²SCAN+rVV10 points of a first look at a cluster, in the DFT code, 10 runs (66 atoms): 105 to 306 s each on 8 vCPUs (AMD EPYC, Intel Xeon).", "r²SCAN+rVV10 points of a first look at a cluster (first steps chosen on PET-MAD-S v1.6.0, corrected to them), in the DFT code, 9 runs (66 atoms): 109 to 396 s each on 8 vCPUs (AMD EPYC, Intel Xeon).", "r²SCAN+rVV10 points of a first look at a cluster (first steps chosen on PET-OMat-S v1.0.0, corrected to them), in the DFT code, 7 runs (66 atoms): 123 to 207 s each on 8 vCPUs (AMD EPYC, Intel Xeon).", "r²SCAN+rVV10 points that relax a cluster, in the DFT code, 2 runs (66 atoms): 25 to 172 s each on 8 vCPUs (AMD EPYC).", "r²SCAN+rVV10 points that relax a cluster (first steps chosen on PET-MAD-S v1.6.0, corrected to them), in the DFT code, 5 runs (66 atoms): 37 to 195 s each on 8 vCPUs (AMD EPYC, Intel Xeon).", "r²SCAN+rVV10 points that relax a cluster (first steps chosen on PET-OMat-S v1.0.0, corrected to them), in the DFT code, 2 runs (66 atoms): 114 to 506 s each on 8 vCPUs (AMD EPYC, Intel Xeon).", "r²SCAN+rVV10 points that relax a cluster, with the search for lower states (first steps chosen on PET-MAD-S v1.6.0, corrected to them), in the DFT code, 3 runs (66 atoms): 201 to 541 s each on 16 vCPUs (AMD EPYC).", "r²SCAN+rVV10 points that relax a cluster, with the search for lower states, in the DFT code, 2 runs (66 atoms): 225 to 434 s each on 16 vCPUs (AMD EPYC).", "PBEsol points that relax a cluster, with the search for lower states (first steps chosen on PET-MAD-S v1.6.0, corrected to them), in the DFT code, 2 runs (66 atoms): 165 to 404 s each on 16 vCPUs (AMD EPYC, Intel Xeon).", "rev-vdW-DF2 points that relax a cluster, with the search for lower states (first steps chosen on PET-MAD-S v1.6.0, corrected to them), in the DFT code, 2 runs (66 atoms): 256 to 608 s each on 16 vCPUs (AMD EPYC, Intel Xeon).", "HSE06+D3(BJ) single point of a cluster on its slab, with the search for lower states, in the DFT code, 2 runs (66 atoms): 47 to 50 s each on one H200.", "r²SCAN+rVV10 single points of a cluster lifted off its slab, with the search for lower states, in the DFT code, 2 runs (6 atoms): 56 to 249 s each on 8 vCPUs (AMD EPYC, Intel Xeon)."]}